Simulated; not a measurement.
{"property": "segregation of a dopant, solute or vacancy to a planar fault", "host": "InN", "host_structure": "wurtzite", "fault": "inversion domain boundary of the type IDB* on (1 0 -1 0)", "guest": "Al on a site of In, neutral", "series": ["Guests on sites of In at the inversion domain boundary of the type IDB* on (1 0 -1 0) in wurtzite InN"], "definition": "A segregation energy is that of the cell with the guest at a site, less that with it at the reference, 8.2 Å from the fault's middle. A negative one means that the fault binds the guest. The two elements change places across the boundary, and one side is shifted by c/2, so that as built no like atoms bond. The record is for this charge alone, which needn't be the stable one.", "method": "r²SCAN, with plane waves and PAW, in a fixed periodic cell of 288 sites, in which the faults lie 18 Å apart and the guest 10.6 Å from its images. The learned potential PET-MAD, which knows no charge, relaxed 24 starts, with the guest or its neighbours pushed off each site. r²SCAN relaxed every atom, from each ideal site, shaken and without symmetry. The plane waves faded out smoothly about a cutoff of 510 eV, with Gaussian smearing of 0.01 eV, and energies are taken to zero width. The k-mesh was 2×2×1, shifted off Γ. The DFT code's search for lower electronic states ran on each final structure, and included magnetic ones. HSE06 and PBEsol repeated the main sites as single points on r²SCAN's structures, at 480 and 480 eV. The structures were scaled by 0.998 for PBEsol, which brings the pure host to that functional's own volume. There is no spin–orbit coupling, and no vibration or temperature. Neighbours are listed out to 2.64 Å, or to 1.22 times the nearest one's distance if that is more.", "known_errors": "No segregation energy has been checked against a measurement. Wider or longer cells moved ten guests' energies by 0.003 eV (3%) on average, and at most by 0.019. A search with about three times the starts, and harder shakes, changed one of 32 cases drawn at random by over 0.01 eV: an interstitial H, by 0.08. None of those guests had a lone pair.", "segregation_energy_on_the_site_nearest_the_fault's_middle_eV": {"r2SCAN": -0.045, "HSE06": -0.061, "PBEsol": -0.033}, "agreement": "The methods agree on the sign. They span 0.028, or 60% of their mean size.", "lowest_site_near_the_fault": {"height_ang": -2.07, "segregation_energy_eV": {"r2SCAN": -0.112, "HSE06": -0.109, "PBEsol": -0.105}}, "sites": [{"height_ang": -1.08, "segregation_energy_eV": {"r2SCAN": -0.045, "HSE06": -0.061, "PBEsol": -0.033}, "r2SCAN": {"without_the_guest": {"neighbours_ang": "2 N at 2.145, 1 N at 2.161, 1 N at 2.207", "bader_charge_e": 1.55}, "neighbours_ang": "4 N at 1.933", "move_off_the_site_ang": 0.08, "bader_charge_e": 2.48, "gap_on_a_mesh_that_misses_the_band_edges_eV": 1.34}}, {"height_ang": -2.07, "segregation_energy_eV": {"r2SCAN": -0.112, "HSE06": -0.109, "PBEsol": -0.105}, "r2SCAN": {"without_the_guest": {"neighbours_ang": "2 N at 2.141, 2 N at 2.167", "bader_charge_e": 1.56}, "neighbours_ang": "3 N at 1.926, 1 N at 1.942", "move_off_the_site_ang": 0.01, "bader_charge_e": 2.49, "gap_on_a_mesh_that_misses_the_band_edges_eV": 1.34}}, {"height_ang": -4.13, "segregation_energy_eV": {"r2SCAN": -0.006}, "r2SCAN": {"without_the_guest": {"neighbours_ang": "2 N at 2.159, 2 N at 2.167", "bader_charge_e": 1.55}, "neighbours_ang": "2 N at 1.935, 2 N at 1.939", "move_off_the_site_ang": 0.02, "bader_charge_e": 2.48, "gap_on_a_mesh_that_misses_the_band_edges_eV": 1.34}}, {"height_ang": -5.15, "segregation_energy_eV": {"r2SCAN": -0.005}, "r2SCAN": {"without_the_guest": {"neighbours_ang": "3 N at 2.161, 1 N at 2.171", "bader_charge_e": 1.55}, "neighbours_ang": "4 N at 1.938", "move_off_the_site_ang": 0.01, "bader_charge_e": 2.48, "gap_on_a_mesh_that_misses_the_band_edges_eV": 1.34}}, {"height_ang": -7.2, "segregation_energy_eV": {"r2SCAN": 0.001}, "r2SCAN": {"without_the_guest": {"neighbours_ang": "3 N at 2.162, 1 N at 2.170", "bader_charge_e": 1.55}, "neighbours_ang": "2 N at 1.935, 2 N at 1.940", "move_off_the_site_ang": 0.01, "bader_charge_e": 2.48, "gap_on_a_mesh_that_misses_the_band_edges_eV": 1.34}}, {"height_ang": -8.22, "role": "the reference", "stands_at_eV": 0.0, "r2SCAN": {"without_the_guest": {"neighbours_ang": "3 N at 2.161, 1 N at 2.171", "bader_charge_e": 1.55}, "neighbours_ang": "2 N at 1.935, 2 N at 1.940", "move_off_the_site_ang": 0.01, "bader_charge_e": 2.48, "gap_on_a_mesh_that_misses_the_band_edges_eV": 1.34}}], "relaxation_volume_at_the_reference_from_the_cell's_pressure_r2SCAN_ang3": -12.4, "clean_fault_r2SCAN": {"energy_mJ_per_m2": 209, "expansion_along_the_normal_ang": 0.058, "volume_for_each_site_ang3": 15.64}, "perfect_crystal_r2SCAN": {"space_group": "P6_3mc (186)", "unstrained_cell_to_which_the_indices_refer": {"a_ang": 3.548, "b_ang": 3.548, "c_ang": 5.722, "alpha": 90.0, "beta": 90.0, "gamma": 120.0}, "bulk_modulus_at_fixed_shape_and_sites_GPa": 140, "unstrained_gap_eV": 0.08}, "structures_r2SCAN": {"about": "The atoms are those nearest the guest, in Å from it, with z along the fault's normal.", "cell_ang": [[10.643, 0.0, 0.0], [0.0, 11.444, 0.0], [0.0, 0.0, 36.984]], "at_a_height_of_-1.08_ang": ["Al 0.000 0.000 0.000", "N -1.588 0.663 -0.877", "N 1.588 0.663 -0.877", "N 0.000 -1.934 -0.066", "N 0.000 0.149 1.929", "In 0.000 -2.073 2.099", "In -1.758 -2.770 -0.984", "In 1.758 -2.770 -0.984", "In -1.739 0.045 -2.985", "In 1.739 0.045 -2.985", "In -1.736 2.849 -0.944", "In 1.736 2.849 -0.944", "In 3.503 0.082 -0.007", "In -3.503 0.082 -0.007", "In -1.741 0.749 3.073", "In 1.741 0.749 3.073", "N 0.000 3.625 0.015"], "at_the_reference": ["Al 0.000 0.000 0.000", "N 0.000 0.629 -1.829", "N 0.000 -1.936 0.003", "N 1.596 0.626 0.909", "N -1.596 0.626 0.909", "In 0.000 -2.798 -2.005", "In 1.743 -2.795 1.000", "In -1.744 -2.795 1.000", "In 0.000 2.820 -2.006", "In 1.743 2.818 0.999", "In -1.743 2.818 0.999", "In 1.747 0.013 -3.000", "In -1.748 0.013 -3.000", "In 1.739 0.014 3.012", "In -1.739 0.014 3.012", "In 3.506 0.016 0.001", "In -3.506 0.016 0.001", "N 0.000 3.590 0.003"]}, "run_times": ["r²SCAN relaxation of the perfect crystal, in the DFT code (4 atoms): 14 s on 8 vCPUs (AMD EPYC).", "a search of a boundary's structures on the learned potential PET-MAD (48 atoms): 53 s on 16 vCPUs (AMD EPYC).", "r²SCAN relaxation of a fault, with single points of it and of the perfect crystal, in the DFT code (48 atoms): 321 s on 16 vCPUs (AMD EPYC).", "a search of a guest's sites and forms on the learned potential PET-MAD (288 atoms): 188 s on 16 vCPUs (AMD EPYC).", "r²SCAN runs of the wide cell without a guest, in the DFT code, 2 runs (288 atoms): 52 to 540 s each on 16 vCPUs (Intel Xeon).", "r²SCAN relaxation and single point of a guest at one site, in the DFT code, 5 runs (288 atoms): 32 to 41 s each on one H100.", "r²SCAN relaxation and single point of a guest at one site, in the DFT code (288 atoms): 850 s on 16 vCPUs (AMD EPYC).", "HSE06 single points on r²SCAN's structures, in the DFT code (288 atoms): 153 s on one H100.", "PBEsol search for the perfect crystal's volume, in the DFT code (4 atoms): 5 s on 8 vCPUs (AMD EPYC).", "PBEsol single points on r²SCAN's structures, in the DFT code, 3 runs (288 atoms): 16 to 18 s each on one H100."]}